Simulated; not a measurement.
{"material": "P6/mmm YSi₂(11-20) on Fm-3m K₂O(111)", "family": "metals on semiconductors and insulators", "design": {"substrate": "K2O", "film": "YSi2 P6/mmm", "fit": 1}, "method": "One abrupt interface between two stoichiometric slabs in vacuum, at 0 K, with the film strained to the substrate. Indices are on the axes of each space group's standard setting. Each crystal was relaxed beforehand in r²SCAN+rVV10 in VASP. The learned potential PET-MAD ranked its faces and endings, and with D3 chose the arrangement, and but for magnetic metals and some other magnets set the film's thinning and inner displacements and each slab's far face, which DFT holds as they are. r²SCAN+rVV10 in our DFT code (PAW, 480 eV, dipole correction) relaxed up to 6 Å on each side of the interface, and the same atoms of each slab alone, for up to three pairs of endings. The values are those of the pair with the highest work of separation less the cost of its two cuts, which is the potential's less what the bare slabs gain in DFT. Band edges are those of the unstrained bulk crystals in HSE06, plus any spin–orbit shift from r²SCAN in VASP, lined up by the atoms' potentials in each slab's middle, and followed to the interface along any field there.", "check_against_measurements": {"summary": "The barriers were compared with published measurements on 249 pairs, whatever face was measured and with a pair's two barriers related by its measured gap, and were 0.45 eV off for electrons and 0.53 for holes (root mean square), with the largest misses on wide gaps. Their differences between two substrates under one metal beat predicting none, though for electrons only narrowly without the gaps of over 5 eV, but those between two metals on one substrate didn't: they were 0.44 eV off against 0.38, though 70% of those measured at 0.2 eV or more had the right sign. The works were compared with those of 62 pairs, mostly from liquid drops on ceramics or glass and then raised by 28% (the median by which the solid metals' calculated surface energies exceed their liquids' measured surface tensions), and were 0.76 J/m² too high on average, most of all on nitrides, SiC and diamond, and their differences were worse than predicting none (1.04 against 0.54 J/m²). The dipole is unchecked. Where two metals' barriers were calculated to differ by 0.65 eV or more, the measured difference was typically a third of that, so a ranking of metals is the calculation's, and may not hold in real contacts. The 25 electron barriers that were calculated at 0.6 eV or less, with 1.5 eV or more for holes, were 0.5 eV too low on average. About a fifth of the library was added after this comparison: most of its magnets, ordered alloys and semimetals, every crystal of over 24 atoms, and those with Pr, Nd or a noble gas. Eleven electron barriers with those metals, seven of them Cr's, were then 0.77 eV off, or 0.43 without Cr on BN, which was 2.2 eV too low. Three more were stopped unfinished.", "properties": {"electron barrier": {"bar": "missed, with an error in a change of substrate of 0.63 eV, against a bar of 0.40 and 1.31 for predicting no change", "least_change_taken_as_resolved": "0.65 eV"}, "hole barrier": {"bar": "missed, with an error in a change of substrate of 0.80 eV, against a bar of 0.40 and 1.71 for predicting no change", "least_change_taken_as_resolved": "0.8 eV"}}, "failed": {"a barrier's change between two metals on one substrate": "an error of 0.44 eV, against a bar of 0.40 and 0.38 for predicting no change", "work of separation": "an error in a change of 1.04 J/m², against a bar of 0.45 and 0.54 for predicting no change"}}, "known_limit": "Against measurements of liquid metals on crystals with a gap, this method's works of separation did worse than predicting no change. They are those of ideal, clean faces, and can be many times the measured ones, above all on diamond, SiC and nitrides. Our DFT code often warns that a k-mesh, which is shifted off Γ, lacks the crystal's symmetry. For 107 bulk crystals with that warning, the HSE06 gaps were within 0.1 eV of VASP's. Its effect on the slabs is untested.", "warnings": ["Nothing tests how far the two crystals would react in time, or whether this interface could be grown. Other faces, endings or oxygen contents can give very different values."], "caution": "Some of these results are doubtful; see the notes after them.", "substrate": {"formula": "K2O", "space_group": "Fm-3m", "lattice_lengths_A": [6.331, 6.331, 6.331], "face": "(111)", "cells_in_the_ending": 1, "outer_planes_before_relaxing": "K, O at 0.9 Å, K at 1.8 Å", "on_the_relaxed_bare_face": "each element's outermost atom lies at a depth of 0.0 Å for K and 1.0 Å for O", "hse06_gap_eV": 3.22, "r2scan_rvv10_gap_without_spin_orbit_coupling_eV": 2.21, "spin_orbit_coupling_included": false, "bare_ionisation_energy_eV": 2.76, "bare_electron_affinity_eV": -0.46}, "film": {"formula": "YSi2", "space_group": "P6/mmm", "lattice_lengths_A": [4.067, 4.067, 3.975], "face": "(11-20)", "cells_in_the_ending": 1, "outer_planes_before_relaxing": "YSi₂, YSi₂ at 2.0 Å", "on_the_relaxed_bare_face": "each element's outermost atom lies at a depth of 0.0 Å for Si and 0.3 Å for Y", "note": "The lattice lengths are the unstrained crystal's, and the bare levels the strained film's.", "bare_work_function_eV": 3.8}, "fit": "2 cells of YSi₂(11-20) on 3 of K₂O(111), with [1-101] along [1-21], in 52.1 Å² and 81 atoms; the film is strained by −2.5% and −4.7% in the plane and +4.3% along its normal", "values": {"electron_barrier_eV": 2.53, "hole_barrier_eV": 0.68, "work_of_separation_J_per_m2": 0.36, "shortest_distance_across_A": 3.45, "interface_dipole_eV": 1.72}, "standard_errors": {}, "definitions": {"electron_barrier_eV": "The substrate's conduction edge less the Fermi level.", "hole_barrier_eV": "The Fermi level less the substrate's valence edge.", "work_of_separation_J_per_m2": "The energy to part the interface into two relaxed slabs, with the film still strained.", "shortest_distance_across_A": "The shortest distance between an atom of the substrate and one of the film.", "interface_dipole_eV": "How far joining raises the film's levels against the substrate's, from where a common vacuum level puts them."}, "search": ["the learned potential PET-MAD, with D3's dispersion, relaxed 32 placings, and has a work of separation of 0.47 J/m² for this one", "K₂O ends, before relaxing and in one cell of its face, in K, O at 0.9 Å, K at 1.8 Å", "YSi₂ ends, before relaxing and in one cell of its face, in YSi₂, YSi₂ at 2.0 Å"], "other_endings": [], "bonding": "shortest distance across 3.45 Å (Si–K, the film's atom first); contacts within 1.17 times their covalent radii and 0.7 Å of both atoms' shortest: Si–K 7.7 per nm² at 3.45–3.49 Å, Y–K 3.8 per nm² at 3.72–3.73 Å", "structure": {"cell_A": [[0.0, 7.754, 0.0], [-6.716, -3.877, 0.0], [0.0, 0.0, 44.8]], "symbols": "K O K K O K K O K K O K K O K K O K K O K K O K K O K K O K K O K K O K K O K K O K K O K Y Si Si Y Si Si Y Si Si Y Si Si Y Si Si Y Si Si Y Si Si Y Si Si Y Si Si Y Si Si Y Si Si Y Si Si", "substrate_atoms": 45, "positions_from_the_learned_potential_A": [[-2.24, 1.28, 7.3], [-4.48, 2.58, 8.35], [-4.47, -0.0, 9.25], [-4.48, 2.58, 11.08], [-4.47, -0.0, 11.99], [-2.24, 1.29, 12.89], [-4.48, 0.0, 14.72], [-2.24, 1.29, 15.63], [-4.48, 2.58, 16.54], [-2.24, 1.29, 18.37], [-4.47, 2.6, 19.24], [-4.46, 0.02, 20.16], [-4.42, 2.54, 22.14], [-4.57, -0.04, 22.76], [-1.97, 1.46, 24.13], [-4.48, 5.16, 7.3], [-6.72, -1.3, 8.35], [-6.71, 3.87, 9.25], [-0.0, 2.58, 11.08], [-6.71, 3.87, 11.99], [-4.48, -2.58, 12.89], [-0.0, 0.0, 14.72], [-4.48, -2.58, 15.63], [-6.72, -1.29, 16.54], [-4.48, -2.58, 18.37], [-0.01, 2.58, 19.22], [-6.69, 3.82, 20.23], [-0.03, 2.57, 21.92], [-6.7, 3.88, 22.9], [-4.55, -2.5, 23.86], [-6.71, 1.28, 7.3], [-2.24, 6.46, 8.35], [-2.24, 3.87, 9.25], [-2.24, 6.46, 11.08], [-2.24, 3.87, 11.99], [-0.0, 5.17, 12.89], [-2.24, 3.88, 14.72], [0.0, 5.17, 15.63], [-2.24, -1.29, 16.54], [0.0, 5.17, 18.37], [-2.22, 6.46, 19.24], [-2.28, 3.92, 20.22], [-2.25, -1.21, 22.14], [-2.23, 3.9, 22.9], [-6.68, 1.19, 23.86], [-4.96, -0.26, 37.24], [-1.02, 4.54, 37.5], [-5.55, -3.13, 37.5], [-6.64, 2.64, 35.35], [-6.06, -2.24, 35.37], [-0.51, 3.65, 35.37], [-4.96, -0.27, 33.25], [-1.03, 4.56, 33.28], [-5.53, -3.15, 33.28], [-6.64, 2.64, 31.2], [-6.07, -2.23, 31.19], [-0.5, 3.63, 31.19], [-4.96, -0.27, 29.16], [-1.01, 4.55, 29.11], [-5.53, -3.13, 29.11], [-6.67, 2.69, 27.24], [-6.02, -2.21, 26.99], [-0.47, 3.68, 26.99], [-1.61, 1.67, 37.24], [-4.38, 2.6, 37.5], [-2.19, -1.19, 37.5], [-3.28, 4.58, 35.35], [-2.7, -0.31, 35.37], [-3.87, 1.71, 35.37], [-1.6, 1.67, 33.25], [-4.39, 2.62, 33.28], [-2.17, -1.22, 33.28], [-3.28, 4.58, 31.2], [-2.7, -0.28, 31.19], [-3.85, 1.7, 31.18], [-1.6, 1.67, 29.08], [-4.39, 2.6, 29.1], [-2.2, -1.2, 29.1], [-3.25, 4.54, 27.25], [-2.76, -0.35, 26.97], [-3.94, 1.68, 26.97]], "relaxed_positions_A": [[-2.24, 1.28, 7.3], [-4.48, 2.58, 8.35], [-4.47, -0.0, 9.25], [-4.48, 2.58, 11.08], [-4.47, -0.0, 11.99], [-2.24, 1.29, 12.89], [-4.48, 0.0, 14.72], [-2.24, 1.29, 15.63], [-4.48, 2.58, 16.54], [-2.24, 1.29, 18.37], [-4.47, 2.6, 19.26], [-4.46, 0.01, 20.14], [-4.41, 2.55, 22.12], [-4.55, -0.04, 22.74], [-1.98, 1.44, 24.13], [-4.48, 5.16, 7.3], [-6.72, -1.3, 8.35], [-6.71, 3.87, 9.25], [-0.0, 2.58, 11.08], [-6.71, 3.87, 11.99], [-4.48, -2.58, 12.89], [0.0, 0.0, 14.72], [-4.48, -2.58, 15.63], [-6.72, -1.29, 16.54], [-4.48, -2.58, 18.37], [-0.01, 2.58, 19.24], [-6.69, 3.83, 20.21], [-0.03, 2.57, 21.92], [-6.68, 3.89, 22.9], [-4.54, -2.49, 23.84], [-6.71, 1.28, 7.3], [-2.24, 6.46, 8.35], [-2.24, 3.87, 9.25], [-2.24, 6.46, 11.08], [-2.24, 3.87, 11.99], [0.0, 5.17, 12.89], [-2.24, 3.88, 14.72], [0.0, 5.17, 15.63], [-2.24, -1.29, 16.54], [0.0, 5.17, 18.37], [-2.22, 6.46, 19.26], [-2.27, 3.92, 20.21], [-2.24, -1.22, 22.12], [-2.22, 3.9, 22.9], [-6.67, 1.19, 23.84], [-4.97, -0.27, 37.25], [-1.03, 4.54, 37.52], [-5.55, -3.13, 37.52], [-6.65, 2.64, 35.37], [-6.06, -2.25, 35.38], [-0.52, 3.65, 35.38], [-4.97, -0.27, 33.27], [-1.04, 4.56, 33.29], [-5.54, -3.16, 33.3], [-6.64, 2.64, 31.23], [-6.08, -2.23, 31.2], [-0.51, 3.62, 31.2], [-4.97, -0.27, 29.15], [-1.03, 4.55, 29.12], [-5.53, -3.14, 29.12], [-6.67, 2.68, 27.26], [-6.04, -2.23, 26.99], [-0.48, 3.67, 26.99], [-1.61, 1.67, 37.25], [-4.39, 2.6, 37.52], [-2.19, -1.19, 37.52], [-3.29, 4.58, 35.37], [-2.71, -0.31, 35.38], [-3.87, 1.71, 35.38], [-1.61, 1.67, 33.27], [-4.39, 2.62, 33.29], [-2.18, -1.22, 33.3], [-3.29, 4.58, 31.23], [-2.71, -0.28, 31.2], [-3.86, 1.69, 31.2], [-1.61, 1.67, 29.11], [-4.4, 2.59, 29.11], [-2.19, -1.2, 29.11], [-3.26, 4.54, 27.26], [-2.77, -0.35, 26.97], [-3.94, 1.68, 26.97]], "largest_force_eV_per_A": 0.022}, "notes_on_the_results": {"warnings": ["Alone, the slab of K₂O has states deep in its gap, as a face that isn't fully reconstructed does. Its bare levels, the dipole and the work may therefore be far from a real surface's, and so may the line-up where the crystals hardly bond."]}, "run_times": ["structure search with the learned potential PET-MAD and D3 (81 atoms): 121 s on 16 vCPUs (AMD EPYC).", "r²SCAN+rVV10 potentials and edges of a bulk crystal in our DFT code (3 atoms): 8 s on 16 vCPUs (AMD EPYC).", "HSE06 band edges of a bulk crystal in our DFT code (3 atoms): 5 s on 16 vCPUs (AMD EPYC).", "r²SCAN+rVV10 relaxation of a slab in our DFT code, 3 runs (36 to 81 atoms): 37 to 535 s each on 16 vCPUs (AMD EPYC, Intel Xeon).", "r²SCAN+rVV10 single point of a slab in our DFT code, 3 runs (36 to 81 atoms): 46 to 644 s each on 16 vCPUs (Intel Xeon)."]}